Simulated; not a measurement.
{"formula": "Ta3TeCl7", "space_group": "P-3m1", "property": "orbital make-up of the electronic states", "method": {"name": "r²SCAN+rVV10, with Löwdin's projections of the states", "program": "our DFT code", "known_error": "In our tests on 61 crystals, our DFT code and VASP agreed within 0.05 eV on a centre and 1 point on a share nine times in ten, but another choice of orbitals often changes a share by 10 to 60% of itself, and typically moves a centre by 0.1 eV, or by 0.3 for an early metal's d and 0.7 for a metal's p."}, "notes": ["Our DFT code projects the states on free atoms' orbitals, made orthogonal by Löwdin's method, and our own script averages over energy, so counts and shares are approximate.", "A shell's centre is the mean energy of the middle 80% of its filled states, over all its element's atoms, and its marks are the means around their 10% and 90% points. Its count includes its share of the bonds, so a formally empty shell has one too.", "Energies are from the valence-band top, and states are counted down to −17 eV. A shell may have gaps between its marks, so its centre is a mean and needn't be a level. Weight in a distant band can pull a mark far out, and the centre too.", "The shares of the highest filled and the lowest empty state are means over any states that are degenerate with them. Those within 0.3 eV can differ, since a flatter band nearby can outweigh that state.", "The rest of the states lies in shells that aren't named, such as most elements' outer s, or in no orbital, as between the atoms. Most metals' empty p shells aren't projected on, so their neighbours' counts and shares take in part of that weight.", "These states are calculated without spin–orbit coupling, which would split Ta 5d and Te 5p."], "caution": "The crystal's structure or ground state is in some doubt; see the notes after the results.", "structure": {"cell": {"a": 6.855, "c": 12.694}, "sites": [["Ta", "6i", 0.472, 0.528, 0.2397], ["Te", "2d", "1/3", "2/3", 0.4093], ["Cl", "2d", "1/3", "2/3", 0.8674], ["Cl", "6i", 0.1655, 0.8345, 0.6617], ["Cl", "6i", 0.1677, 0.8323, 0.1149]], "relaxed_in": "r²SCAN+rVV10", "starting_structure": "a guess, made by putting other elements into another crystal's structure, and relaxing or resizing it with learned potentials"}, "values": {"filled_shells": {"Ta 5d": {"electrons_per_atom": 3.7, "centre_eV": -2.87, "lower_mark_eV": -7.5, "upper_mark_eV": -0.2}, "Te 5s": {"electrons_per_atom": 1.8, "centre_eV": -10.77, "lower_mark_eV": -11.0, "upper_mark_eV": -6.1}, "Te 5p": {"electrons_per_atom": 4.1, "centre_eV": -2.29, "lower_mark_eV": -4.7, "upper_mark_eV": -0.9}, "Cl 3p": {"electrons_per_atom": 5.3, "centre_eV": -4.84, "lower_mark_eV": -6.5, "upper_mark_eV": -3.1}}, "shares_within_0.3_eV_of_the_valence_band_top_percent": {"Ta 5d": 80, "Cl 3p": 10, "Te 5p": 7, "the rest": 3}, "shares_within_0.3_eV_of_the_conduction_band_bottom_percent": {"Ta 5d": 72, "Cl 3p": 21, "Te 5p": 2, "the rest": 5}, "shares_of_the_highest_filled_state_percent": {"Ta 5d": 77, "Cl 3p": 12, "Te 5p": 8, "the rest": 3}, "shares_of_the_lowest_empty_state_percent": {"Ta 5d": 72, "Cl 3p": 21, "Te 5p": 2, "the rest": 6}}, "ground_state": {"method": "r²SCAN+rVV10", "program": "our DFT code", "energy_above_hull_meV_per_atom": 0, "magnetic_order": "none"}, "notes_on_the_results": {"notes": ["The remaining notes are on the crystal's structure and ground state.", "Learned potentials relaxed some other structures of this formula and put them higher, and DFT didn't calculate them, so one may still be lower.", "At its size, the gap in r²SCAN+rVV10 is typically 20 to 40% too narrow, by our tests, and can be under half the real one."]}, "run_times": {"this_property": ["Our DFT code, r²SCAN+rVV10 single point with density of states (22 atoms, 75 k-points, 500-point k-mesh for the density of states): 48 s on 16 vCPUs (Intel Xeon)."]}}